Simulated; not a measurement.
{"subject": "Diffusion of Ti in place of Rh, with one Rh vacancy, along the Σ3 (112)[1-10] symmetric tilt boundary of RhAl (CsCl type)", "series": ["Vacancies, alone or with a guest, diffusing along the Σ3 (112)[1-10] symmetric tilt boundary of RhAl (CsCl type), in which the moving element changes", "Diffusion of Ti in place of Rh, with one Rh vacancy, along grain boundaries of RhAl (CsCl type), in which the boundary changes"], "method": "Plane-wave PAW r²SCAN, at a cutoff of 450 eV, with no spin–orbit coupling, zero-point energy, tunnelling or entropy. The periodic cell has 192 sites and one defect, 9.9 Å from its images. Its size is fixed, as are the atoms at its second boundary, 14.8 Å away. The perfect crystal's cell has 128 sites, and meshes that are about as dense. The perfect crystal's lowest form was also relaxed in r²SCAN in a cell of 432 sites. That changes its lowest energy by -0.13 eV in r²SCAN, and the segregation energies count from there. PBEsol and RPBE take r²SCAN's change. The perfect crystal's barriers are still the smaller cell's. A learned potential proposed the defect's forms and the hops between them, some of several atoms at once, within about 4.5 Å of the boundary. An optimiser of ours then relaxed on r²SCAN's forces the forms that might be lowest, and the forms and saddles of the lowest routes, aiming at 0.03 eV/Å, on 4 k-points and with a Gaussian smearing of 0.25 eV. Those runs had no spin. It passed by those of the host's hops that the potential, corrected by the case's DFT results, put about 0.3 eV or more under their route's top. Hops in which atoms pass from site to site in a ring round the cell, or that take an antisite about half its width from the rest of the defect, were left out. Each relaxed hop was traced from end to end, in steps that move no atom by more than about 1 Å, so a short one may have no points but its ends and its top. No frequencies were calculated. Each energy is a single point on 22 k-points, with a search for lower electronic states, extrapolated from a smearing of 0.15 eV. There the program solves a few k-points and interpolates to the rest, and the search's trials take a coarser mesh. The other methods are such single points on r²SCAN's deciding structures, on 22 k-points, scaled to their own volume of RhAl: PBEsol (360 eV, lengths × 0.9977) and RPBE (360 eV, lengths × 1.0142). Lengths, charges and moments are r²SCAN's. A route is a chain of hops that carries Ti on without end, at least partly along the named direction, and its migration barrier is its highest point over that defect's lowest form. A guest and its vacancy or extra atom travel together, within about half the cell's width, so routes on which they part are left out. Of the host's atoms only Rh was sent from site to site, so forms and routes with antisites weren't sought, though any that turned up count. They could raise or lower the barrier. Each migration barrier counts from the lowest state in its own cell, so where the boundary binds the mover it can have a higher one than the crystal and still carry more.", "known_errors": "In random cases without a gap, a second search, twice as hard and on another potential, changed the easiest direction's value by 0.03 eV on average (2% of the mean value), and by over 0.1 eV in 4 of 32, and the other direction's by 0.02 eV on average (1% of the mean value), and by over 0.1 eV in 3 of 32. In tests, mostly of metals' grain boundaries, a new search in a cell of about twice the area changed the easiest direction's value by 0.15 eV on average (8% of the mean value), and by over 0.1 eV in 7 of 12, and the other direction's by 0.13 eV on average (6% of the mean value), and by over 0.1 eV in 3 of 11. One ordered boundary or interface at 0 K isn't a real one, which is more disordered and has many routes. ", "lab_check": "Too few measurements could be compared to pass or fail our migration barriers in conducting compounds. The mean error of r²SCAN was 1.56 eV for 3 loosely measured activation energies of guests in films of TiN (205% of their size, with all of ours too high). Such measurements disagree widely, and a film may have open gaps between its grains.", "clean_boundary": {"method": "r²SCAN", "crystal": "CsCl type", "sigma": 3, "disorientation_deg": 60.0, "energy_J_m2": 0.646, "excess_volume_A": 0.18, "work_of_separation_J_m2": 3.93, "roomiest_hole_radius_A": 1.9, "roomiest_hole_radius_in_the_bulk_A": 1.67, "repeat_in_coincidence_cells": 1, "found_by": "A search of 1,212 trials on interatomic potentials, ranked by the learned PET-MAD, varied the grains' slide, the boundary's number of atoms and its repeat, at the crystal's composition. r²SCAN relaxed the lowest candidates, and this is the lowest of those that ended soundly, or the simplest that ties with it."}, "doubts": ["Some of these results are doubtful; see the notes after them."], "in_the_perfect_crystal": [{"defect": "Ti in place of Rh, with one Rh vacancy", "searched": {"PET-MAD": {"starts": 20, "forms": 4, "paths": 15}, "r²SCAN": {"forms": 3, "paths": 2}}, "forms": [{"form": "A", "Ti": {"neighbours_A": {"Al": [2.65, 2.66, 2.66, 2.66, 2.66, 2.67, 2.69, 2.69], "Rh": [2.89, 2.91, 2.93, 2.94, 3.01, 3.01]}, "next_atom_beyond_those_A": 4.18, "Voronoi_volume_A3": 14.1, "from_the_nearest_Rh_site_A": 0.07, "Bader_charge_e": 1.02, "moment_muB": 0.97}, "emptiest_Rh_site_before_it_was_emptied": {"neighbours_A": {"Al": [2.58, 2.58, 2.58, 2.58, 2.58, 2.58, 2.58, 2.58], "Rh": [2.98, 2.98, 2.98, 2.98, 2.98, 2.98]}, "next_atom_beyond_those_A": 4.21, "Voronoi_volume_A3": 13.2}, "nearest_atom_to_that_site_now_A": 2.41, "Ti_to_that_A": 4.14, "over_the_lowest_form_eV": {"r²SCAN": 0.0}}, {"form": "B", "Ti": {"neighbours_A": {"Al": [2.63, 2.63, 2.63, 2.63, 2.67, 2.67, 2.67, 2.67], "Rh": [2.81, 2.91, 2.92, 2.93, 2.93]}, "next_atom_beyond_those_A": 4.14, "Voronoi_volume_A3": 13.9, "from_the_nearest_Rh_site_A": 0.12, "Bader_charge_e": 0.85, "moment_muB": 0.93}, "emptiest_Rh_site_before_it_was_emptied": {"neighbours_A": {"Al": [2.58, 2.58, 2.58, 2.58, 2.58, 2.58, 2.58, 2.58], "Rh": [2.98, 2.98, 2.98, 2.98, 2.98, 2.98]}, "next_atom_beyond_those_A": 4.21, "Voronoi_volume_A3": 13.2}, "nearest_atom_to_that_site_now_A": 2.44, "Ti_to_that_A": 3.1, "over_the_lowest_form_eV": {"r²SCAN": 0.87}}], "main_hops": [{"hop": 1, "between_forms": ["B", "B"], "atoms_that_move_A": [["Ti", 3.23]], "Ti_at_the_top": {"neighbours_A": {"Al": [2.42, 2.42, 2.42, 2.42]}, "next_atom_beyond_those_A": 3.31, "Voronoi_volume_A3": 17.7, "Bader_charge_e": 0.28}, "top_over_its_two_ends_eV": {"r²SCAN": [1.85, 1.85]}, "top_over_the_lowest_form_eV": {"r²SCAN": 2.72}}, {"hop": 2, "between_forms": ["A", "B"], "atoms_that_move_A": [["Rh", 3.05]], "Rh_at_the_top": {"neighbours_A": {"Al": [2.32, 2.32, 2.34, 2.34]}, "next_atom_beyond_those_A": 3.25, "Voronoi_volume_A3": 17.0, "Bader_charge_e": -1.85, "moment_muB": 0.03}, "top_over_its_two_ends_eV": {"r²SCAN": [3.81, 2.94]}, "top_over_the_lowest_form_eV": {"r²SCAN": 3.81}}], "lowest_route_in_any_direction": {"hops_in_a_repeat": 5, "repeat_A": 2.98, "highest_hop": 2, "migration_barrier_eV": {"r²SCAN": 3.81, "PBEsol": 3.8, "RPBE": 3.41}}}], "at_the_boundary": [{"defect": "Ti in place of Rh, with one Rh vacancy", "searched": {"PET-MAD": {"starts": 76, "forms": 75, "paths": 455}, "r²SCAN": {"forms": 22, "paths": 15, "further_tops_looked_at": 5}}, "forms": [{"form": "A", "Ti": {"height_A": 1.12, "neighbours_A": {"Rh": [2.44, 2.74, 2.74, 2.96, 3.1, 3.1], "Al": [2.7, 2.71, 2.77, 2.77, 2.81, 2.82, 3.04]}, "next_atom_beyond_those_A": 3.35, "Voronoi_volume_A3": 15.0, "from_the_nearest_Rh_site_A": 0.34, "Bader_charge_e": 1.28}, "emptiest_Rh_site_before_it_was_emptied": {"height_A": 1.37, "neighbours_A": {"Al": [2.5, 2.53, 2.53, 2.56, 2.6, 2.66, 2.66], "Rh": [2.75, 2.95, 2.95, 2.97, 3.03, 3.03]}, "next_atom_beyond_those_A": 3.73, "Voronoi_volume_A3": 13.7}, "nearest_atom_to_that_site_now_A": 2.13, "Ti_to_that_A": 4.95, "over_the_lowest_form_eV": {"r²SCAN": 0.0}}, {"form": "B", "Ti": {"height_A": 1.31, "neighbours_A": {"Rh": [2.42, 2.58, 2.62, 2.63, 2.69], "Al": [2.68, 2.71, 2.88, 2.9, 2.98, 3.02, 3.14]}, "next_atom_beyond_those_A": 3.57, "Voronoi_volume_A3": 15.2, "from_the_nearest_Rh_site_A": 2.4, "Bader_charge_e": 1.41}, "antisites": ["Al on Rh, 4.2 Å from the empty site", "Ti on Al, 2.6 Å from the empty site"], "element_of_the_empty_site": "Rh", "emptiest_Rh_site_before_it_was_emptied": {"height_A": 1.37, "neighbours_A": {"Al": [2.5, 2.53, 2.53, 2.56, 2.6, 2.66, 2.66], "Rh": [2.75, 2.95, 2.95, 2.97, 3.03, 3.03]}, "next_atom_beyond_those_A": 3.73, "Voronoi_volume_A3": 13.7}, "nearest_atom_to_that_site_now_A": 0.18, "Ti_to_that_A": 2.76, "host_atoms_well_off_their_sites": 1, "over_the_lowest_form_eV": {"r²SCAN": 0.5}}, {"form": "C", "Ti": {"height_A": 2.37, "neighbours_A": {"Rh": [2.6, 2.89, 2.93, 2.95, 3.07, 3.11], "Al": [2.66, 2.67, 2.69, 2.7, 2.7, 2.71, 2.76, 2.76]}, "next_atom_beyond_those_A": 4.07, "Voronoi_volume_A3": 14.3, "from_the_nearest_Rh_site_A": 0.17, "Bader_charge_e": 1.17, "moment_muB": 0.45}, "emptiest_Rh_site_before_it_was_emptied": {"height_A": 1.37, "neighbours_A": {"Al": [2.5, 2.53, 2.53, 2.56, 2.6, 2.66, 2.66], "Rh": [2.75, 2.95, 2.95, 2.97, 3.03, 3.03]}, "next_atom_beyond_those_A": 3.73, "Voronoi_volume_A3": 13.7}, "nearest_atom_to_that_site_now_A": 2.2, "Ti_to_that_A": 4.13, "over_the_lowest_form_eV": {"r²SCAN": 0.61}}, {"form": "D", "Ti": {"height_A": 0.04, "neighbours_A": {"Al": [2.61, 2.7, 2.72, 2.73, 2.75, 2.8, 2.8, 2.86], "Rh": [2.78, 2.85, 2.89, 2.94, 3.09, 3.15]}, "next_atom_beyond_those_A": 4.12, "Voronoi_volume_A3": 14.9, "from_the_nearest_Rh_site_A": 0.16, "Bader_charge_e": 1.06}, "emptiest_Rh_site_before_it_was_emptied": {"height_A": 2.51, "neighbours_A": {"Al": [2.56, 2.56, 2.57, 2.57, 2.59, 2.59, 2.59, 2.65], "Rh": [2.95, 2.95, 2.98, 2.98, 3.0, 3.05]}, "next_atom_beyond_those_A": 4.19, "Voronoi_volume_A3": 13.3}, "nearest_atom_to_that_site_now_A": 2.34, "Ti_to_that_A": 5.19, "over_the_lowest_form_eV": {"r²SCAN": 0.73}}, {"form": "E", "Ti": {"height_A": 0.05, "neighbours_A": {"Al": [2.59, 2.67, 2.72, 2.73, 2.76, 2.76, 2.76, 2.76], "Rh": [2.81, 2.81, 2.83, 2.84, 3.13]}, "next_atom_beyond_those_A": 4.05, "Voronoi_volume_A3": 14.6, "from_the_nearest_Rh_site_A": 0.24, "Bader_charge_e": 1.02}, "emptiest_Rh_site_before_it_was_emptied": {"height_A": 2.51, "neighbours_A": {"Al": [2.56, 2.56, 2.57, 2.57, 2.59, 2.59, 2.59, 2.65], "Rh": [2.95, 2.95, 2.98, 2.98, 3.0, 3.05]}, "next_atom_beyond_those_A": 4.19, "Voronoi_volume_A3": 13.3}, "nearest_atom_to_that_site_now_A": 2.43, "Ti_to_that_A": 3.23, "over_the_lowest_form_eV": {"r²SCAN": 0.78}}, {"form": "F", "Ti": {"height_A": 0.0, "neighbours_A": {"Al": [2.59, 2.7, 2.7, 2.73, 2.73, 2.75, 2.78, 2.78], "Rh": [2.84, 2.85, 2.91, 2.91, 3.14, 3.14]}, "next_atom_beyond_those_A": 4.14, "Voronoi_volume_A3": 14.7, "from_the_nearest_Rh_site_A": 0.17, "Bader_charge_e": 1.06}, "emptiest_Rh_site_before_it_was_emptied": {"height_A": 0.0, "neighbours_A": {"Al": [2.57, 2.59, 2.62, 2.62, 2.64, 2.64, 2.64, 2.64], "Rh": [3.03, 3.03, 3.03, 3.03, 3.05, 3.05]}, "next_atom_beyond_those_A": 4.21, "Voronoi_volume_A3": 14.0}, "nearest_atom_to_that_site_now_A": 2.45, "Ti_to_that_A": 4.19, "over_the_lowest_form_eV": {"r²SCAN": 1.02}}, {"form": "G", "Ti": {"height_A": 2.42, "neighbours_A": {"Rh": [2.66, 2.66, 2.94, 3.07, 3.1, 3.1], "Al": [2.68, 2.69, 2.69, 2.7, 2.7, 2.76, 2.76, 2.89]}, "next_atom_beyond_those_A": 4.05, "Voronoi_volume_A3": 14.5, "from_the_nearest_Rh_site_A": 0.23, "Bader_charge_e": 1.21}, "emptiest_Rh_site_before_it_was_emptied": {"height_A": 2.51, "neighbours_A": {"Al": [2.56, 2.56, 2.57, 2.57, 2.59, 2.59, 2.59, 2.65], "Rh": [2.95, 2.95, 2.98, 2.98, 3.0, 3.05]}, "next_atom_beyond_those_A": 4.19, "Voronoi_volume_A3": 13.3}, "nearest_atom_to_that_site_now_A": 2.2, "Ti_to_that_A": 4.95, "over_the_lowest_form_eV": {"r²SCAN": 1.02}}, {"form": "H", "Ti": {"height_A": 2.47, "neighbours_A": {"Al": [2.62, 2.67, 2.68, 2.69, 2.69, 2.7, 2.71, 2.73], "Rh": [2.69, 2.71, 2.96, 3.05, 3.05]}, "next_atom_beyond_those_A": 4.11, "Voronoi_volume_A3": 14.3, "from_the_nearest_Rh_site_A": 0.15, "Bader_charge_e": 0.99, "moment_muB": 0.53}, "emptiest_Rh_site_before_it_was_emptied": {"height_A": 0.0, "neighbours_A": {"Al": [2.57, 2.59, 2.62, 2.62, 2.64, 2.64, 2.64, 2.64], "Rh": [3.03, 3.03, 3.03, 3.03, 3.05, 3.05]}, "next_atom_beyond_those_A": 4.21, "Voronoi_volume_A3": 14.0}, "nearest_atom_to_that_site_now_A": 2.48, "Ti_to_that_A": 3.1, "over_the_lowest_form_eV": {"r²SCAN": 1.96}}], "main_hops": [{"hop": 1, "between_forms": ["C", "B"], "atoms_that_move_A": [["Ti", 2.3], ["Al", 2.12]], "Ti_at_the_top": {"height_A": 1.75, "neighbours_A": {"Rh": [2.37, 2.51, 2.56], "Al": [2.66, 2.68, 2.76, 2.79]}, "next_atom_beyond_those_A": 3.08, "Voronoi_volume_A3": 16.3, "Bader_charge_e": 1.35}, "top_over_its_two_ends_eV": {"r²SCAN": [0.98, 1.09]}, "top_over_the_lowest_form_eV": {"r²SCAN": 1.59}}, {"hop": 2, "between_forms": ["one that isn't listed", "B"], "atoms_that_move_A": [["Rh", 2.98]], "Rh_at_the_top": {"height_A": 1.78, "neighbours_A": {"Al": [2.3, 2.33, 2.44, 2.59], "Ti": [2.31]}, "next_atom_beyond_those_A": 3.05, "Voronoi_volume_A3": 15.5, "Bader_charge_e": -1.83}, "top_over_the_lowest_form_eV": {"r²SCAN": 3.15}}, {"hop": 3, "between_forms": ["C", "G"], "atoms_that_move_A": [["Rh", 3.0]], "Rh_at_the_top": {"height_A": 1.68, "neighbours_A": {"Al": [2.33, 2.35, 2.41, 2.5, 2.72]}, "next_atom_beyond_those_A": 2.96, "Voronoi_volume_A3": 15.7, "Bader_charge_e": -1.99}, "top_over_its_two_ends_eV": {"r²SCAN": [2.6, 2.18]}, "top_over_the_lowest_form_eV": {"r²SCAN": 3.2}}, {"hop": 4, "between_forms": ["E", "H"], "atoms_that_move_A": [["Ti", 3.28]], "Ti_at_the_top": {"height_A": 1.34, "neighbours_A": {"Al": [2.46, 2.46, 2.47, 2.52]}, "next_atom_beyond_those_A": 3.21, "Voronoi_volume_A3": 18.5, "Bader_charge_e": 0.33, "moment_muB": 0.14}, "top_over_its_two_ends_eV": {"r²SCAN": [2.95, 1.77]}, "top_over_the_lowest_form_eV": {"r²SCAN": 3.72}}, {"hop": 5, "between_forms": ["C", "H"], "atoms_that_move_A": [["Rh", 3.13]], "Rh_at_the_top": {"height_A": 0.79, "neighbours_A": {"Al": [2.28, 2.31, 2.49, 2.67], "Rh": [2.71]}, "next_atom_beyond_those_A": 3.12, "Voronoi_volume_A3": 17.5, "Bader_charge_e": -1.89, "moment_muB": 0.09}, "top_over_its_two_ends_eV": {"r²SCAN": [3.15, 1.8]}, "top_over_the_lowest_form_eV": {"r²SCAN": 3.76}}, {"hop": 6, "between_forms": ["one that isn't listed", "one that isn't listed"], "atoms_that_move_A": [["Rh", 3.08]], "Rh_at_the_top": {"height_A": 1.18, "neighbours_A": {"Al": [2.33, 2.35, 2.38, 2.4]}, "next_atom_beyond_those_A": 3.04, "Voronoi_volume_A3": 17.4, "Bader_charge_e": -2.14, "moment_muB": 0.06}, "top_over_the_lowest_form_eV": {"r²SCAN": 3.78}}, {"hop": 7, "between_forms": ["D", "F"], "atoms_that_move_A": [["Rh", 3.05]], "Rh_at_the_top": {"height_A": 1.21, "neighbours_A": {"Al": [2.34, 2.36, 2.36, 2.37]}, "next_atom_beyond_those_A": 3.2, "Voronoi_volume_A3": 17.3, "Bader_charge_e": -1.89}, "top_over_its_two_ends_eV": {"r²SCAN": [3.16, 2.87]}, "top_over_the_lowest_form_eV": {"r²SCAN": 3.89}}], "lowest_route_along_[1-10]": {"hops_in_a_repeat": 6, "repeat_A": {"[1-10]": 4.21, "[11-1]": 0.0}, "highest_hop": 3, "migration_barrier_eV": {"r²SCAN": 3.2, "PBEsol": 3.07, "RPBE": 2.75}}, "lowest_route_along_[11-1]": {"hops_in_a_repeat": 15, "repeat_A": {"[1-10]": 0.0, "[11-1]": 5.16}, "highest_hop": 7, "migration_barrier_eV": {"r²SCAN": 3.89, "PBEsol": 3.75, "RPBE": 3.37}}}], "result": {"in the perfect crystal": {"migration_barrier_eV": {"r²SCAN": 3.81, "PBEsol": 3.8, "RPBE": 3.41}}, "along [1-10]": {"migration_barrier_eV": {"r²SCAN": 3.2, "PBEsol": 3.07, "RPBE": 2.75}}, "along [11-1]": {"migration_barrier_eV": {"r²SCAN": 3.89, "PBEsol": 3.75, "RPBE": 3.37}}, "segregation_energy_eV_negative_if_bound": {"r²SCAN": -0.83, "PBEsol": -0.77, "RPBE": -0.69}, "easiest_top_over_the_lowest_state_in_the_perfect_crystal_eV": {"r²SCAN": 2.38, "PBEsol": 2.3, "RPBE": 2.06}, "easiest_direction_less_the_perfect_crystal_eV": {"r²SCAN": -0.61, "PBEsol": -0.73, "RPBE": -0.66}, "agreement": "The methods agree on the sign. In r²SCAN, PBEsol and RPBE the migration barrier is lower along the boundary. They span 0.12 eV, or 16% of the largest.", "with_the_segregation_energy_counted": {"about": "That difference plus the segregation energy is the change in the activation energy of the flux that this defect carries, while it's dilute and in equilibrium with the perfect crystal. A strongly bound one soon fills its sites, and then gains less. Another defect may carry more.", "easiest_direction_less_the_perfect_crystal_eV": {"r²SCAN": -1.44, "PBEsol": -1.51, "RPBE": -1.34}, "agreement": "The methods agree on the sign. In r²SCAN, PBEsol and RPBE that flux has a lower activation energy along the boundary. They span 0.17 eV, or 11% of the largest."}, "log10_rates": {"about": "The common logarithm of (kT/h) exp(−E/kT), per second, with that migration barrier as E. The prefactor is assumed, and entropies and correlation are left out, so it may be off by a few powers of ten. It's for a defect that is already there.", "at_100_C": {"easiest direction": {"r²SCAN": -30.3, "PBEsol": -28.6, "RPBE": -24.3, "spread": 6.0}, "perfect crystal": {"r²SCAN": -38.6, "PBEsol": -38.4, "RPBE": -33.2, "spread": 5.4}}, "at_400_C": {"easiest direction": {"r²SCAN": -10.8, "PBEsol": -9.8, "RPBE": -7.4, "spread": 3.4}, "perfect crystal": {"r²SCAN": -15.4, "PBEsol": -15.3, "RPBE": -12.4, "spread": 3.0}}}}, "structures": {"of": "Ti in place of Rh, with one Rh vacancy, at the boundary, relaxed in r²SCAN", "cell_A": [[8.4246, 5.159, 0.0], [-8.4246, 5.159, 0.0], [0.0, 0.0, 29.5467]], "boundary_at_z_A": 14.77, "symbols": "Al Al Al Al Al Al Al Al Al Al Al Al Rh Rh Rh Rh Rh Rh Rh Rh Rh Rh Rh Rh Al Al Al Al Al Al Al Al Al Al Al Al Al Al Al Al Al Al Al Al Al Al Al Al Al Al Al Al Al Al Al Al Al Al Al Al Al Al Al Al Al Al Al Al Al Al Al Al Al Al Al Al Al Al Al Al Al Al Al Al Al Al Al Al Al Al Al Al Al Al Al Al Al Al Al Al Al Al Al Al Al Al Al Al Rh Rh Rh Rh Rh Rh Rh Rh Rh Rh Rh Rh Rh Rh Rh Rh Rh Rh Rh Rh Rh Rh Rh Rh Rh Rh Rh Rh Rh Rh Rh Rh Rh Rh Rh Rh Rh Rh Rh Rh Rh Rh Rh Rh Rh Rh Rh Rh Rh Rh Rh Rh Rh Rh Rh Rh Rh Rh Rh Rh Rh Rh Rh Rh Rh Rh Rh Rh Rh Rh Rh Rh Rh Rh Rh Rh Rh Rh Rh Rh Rh Rh Ti", "lowest_form_A": [[-2.11, 5.2, 0.0], [-4.21, 6.93, 1.34], [-4.21, 6.93, 28.21], [2.11, 0.04, 0.0], [0.0, 1.77, 1.34], [0.0, 1.77, 28.21], [2.11, 5.2, 0.0], [0.0, 6.93, 1.34], [0.0, 6.93, 28.21], [6.32, 5.2, 0.0], [4.21, 6.93, 1.34], [4.21, 6.93, 28.21], [-2.11, 7.79, 0.0], [-4.21, 9.49, 1.37], [-4.21, 9.49, 28.17], [2.11, 2.63, 0.0], [0.0, 4.33, 1.37], [0.0, 4.33, 28.17], [2.11, 7.79, 0.0], [0.0, 9.49, 1.37], [0.0, 9.49, 28.17], [6.32, 7.79, 0.0], [4.21, 9.49, 1.37], [4.21, 9.49, 28.17], [-2.1, 8.62, 2.48], [-4.21, 5.18, 3.73], [-2.1, 6.88, 4.95], [-4.21, 8.6, 6.18], [-2.1, 5.16, 7.39], [-4.21, 6.88, 8.63], [-2.1, 8.59, 9.84], [-4.2, 10.33, 11.09], [-2.0, 6.88, 12.23], [-4.2, 9.02, 13.49], [-2.05, 10.29, 14.76], [-4.2, 8.51, 16.09], [-2.11, 6.87, 17.24], [-4.2, 10.32, 18.44], [-2.1, 8.6, 19.7], [-4.21, 6.88, 20.94], [-2.1, 5.16, 22.16], [-4.21, 8.61, 23.36], [-2.1, 6.89, 24.6], [-4.21, 5.18, 25.82], [-2.11, 8.62, 27.06], [2.11, 3.46, 2.48], [0.0, 0.02, 3.73], [2.11, 1.72, 4.95], [0.0, 3.44, 6.18], [2.11, -0.0, 7.39], [-0.0, 1.7, 8.6], [2.12, 3.43, 9.84], [-0.0, 5.12, 11.05], [2.02, 1.72, 12.23], [-0.0, 3.38, 13.42], [2.07, 5.13, 14.76], [0.02, 3.41, 16.12], [2.12, 1.71, 17.24], [0.01, 5.15, 18.5], [2.11, 3.44, 19.7], [0.0, 1.72, 20.94], [2.11, 0.01, 22.16], [0.0, 3.45, 23.37], [2.11, 1.73, 24.6], [0.0, 0.02, 25.82], [2.11, 3.46, 27.06], [2.11, 8.62, 2.48], [0.0, 5.17, 3.73], [2.11, 6.88, 4.95], [0.0, 8.6, 6.18], [2.12, 5.16, 7.4], [0.02, 6.86, 8.6], [2.13, 8.59, 9.84], [0.02, 10.28, 11.05], [2.17, 6.82, 12.32], [0.02, 8.54, 13.42], [1.97, 10.23, 14.81], [0.0, 8.57, 16.12], [2.15, 6.86, 17.23], [0.0, 10.31, 18.5], [2.11, 8.6, 19.72], [0.01, 6.88, 20.94], [2.11, 5.16, 22.15], [0.0, 8.61, 23.37], [2.11, 6.89, 24.6], [0.0, 5.18, 25.82], [2.11, 8.62, 27.06], [6.32, 8.62, 2.48], [4.21, 5.18, 3.73], [6.32, 6.88, 4.95], [4.22, 8.6, 6.18], [6.32, 5.16, 7.4], [4.22, 6.87, 8.61], [6.31, 8.59, 9.84], [4.22, 10.3, 11.04], [6.27, 6.82, 12.32], [4.22, 8.34, 13.45], [6.47, 10.23, 14.81], [4.22, 8.51, 16.08], [6.29, 6.86, 17.23], [4.22, 10.3, 18.52], [6.33, 8.6, 19.72], [4.22, 6.88, 20.94], [6.32, 5.16, 22.15], [4.22, 8.61, 23.37], [6.32, 6.89, 24.6], [4.21, 5.18, 25.82], [6.32, 8.62, 27.06], [-2.1, 6.05, 2.51], [-4.21, 7.75, 3.78], [-2.1, 9.47, 4.96], [-4.21, 6.02, 6.18], [-2.1, 7.74, 7.4], [-4.21, 9.45, 8.61], [-2.1, 6.0, 9.82], [-4.2, 7.7, 11.1], [-2.09, 9.41, 12.26], [-2.14, 7.65, 14.73], [-4.2, 5.92, 16.08], [-2.1, 9.43, 17.26], [-4.2, 7.73, 18.53], [-2.1, 6.02, 19.72], [-4.21, 9.47, 20.93], [-2.1, 7.74, 22.15], [-4.21, 6.02, 23.36], [-2.1, 9.47, 24.58], [-4.21, 7.75, 25.77], [-2.1, 6.06, 27.03], [2.11, 0.89, 2.51], [0.0, 2.59, 3.78], [2.11, 4.31, 4.96], [0.0, 0.86, 6.18], [2.11, 2.58, 7.4], [0.0, 4.3, 8.6], [2.11, 0.84, 9.82], [-0.04, 2.56, 10.98], [2.1, 4.26, 12.26], [-0.02, 0.82, 13.38], [2.16, 2.5, 14.73], [0.01, 0.87, 16.16], [2.11, 4.27, 17.26], [0.0, 2.58, 18.54], [2.11, 0.86, 19.73], [0.01, 4.3, 20.94], [2.11, 2.59, 22.15], [0.0, 0.86, 23.36], [2.11, 4.31, 24.59], [0.0, 2.59, 25.77], [2.11, 0.9, 27.03], [2.11, 6.05, 2.51], [0.0, 7.75, 3.78], [2.11, 9.47, 4.96], [0.0, 6.02, 6.18], [2.11, 7.74, 7.39], [0.01, 9.46, 8.6], [2.13, 6.0, 9.83], [0.05, 7.72, 10.98], [2.18, 9.45, 12.32], [0.03, 5.98, 13.38], [2.07, 7.7, 14.78], [0.01, 6.03, 16.16], [2.12, 9.44, 17.29], [0.01, 7.74, 18.54], [2.12, 6.02, 19.71], [0.0, 9.46, 20.94], [2.11, 7.74, 22.15], [0.0, 6.02, 23.36], [2.11, 9.47, 24.59], [0.0, 7.75, 25.77], [2.11, 6.05, 27.03], [6.32, 6.05, 2.51], [4.21, 7.75, 3.78], [6.32, 9.47, 4.96], [4.22, 6.02, 6.18], [6.32, 7.74, 7.39], [4.22, 9.46, 8.59], [6.31, 6.0, 9.83], [4.22, 7.73, 11.02], [6.26, 9.45, 12.32], [6.38, 7.69, 14.78], [4.22, 5.91, 15.99], [6.31, 9.44, 17.29], [4.22, 7.73, 18.52], [6.32, 6.02, 19.71], [4.22, 9.46, 20.95], [6.32, 7.74, 22.15], [4.22, 6.02, 23.36], [6.32, 9.47, 24.59], [4.21, 7.75, 25.77], [6.32, 6.05, 27.03], [-4.2, 6.21, 13.66]], "top_of_the_easiest_route_A": [[-2.11, 5.2, 0.0], [-4.21, 6.93, 1.34], [-4.21, 6.93, 28.21], [2.11, 0.04, 0.0], [0.0, 1.77, 1.34], [0.0, 1.77, 28.21], [2.11, 5.2, 0.0], [0.0, 6.93, 1.34], [0.0, 6.93, 28.21], [6.32, 5.2, 0.0], [4.21, 6.93, 1.34], [4.21, 6.93, 28.21], [-2.11, 7.79, 0.0], [-4.21, 9.49, 1.37], [-4.21, 9.49, 28.17], [2.11, 2.63, 0.0], [0.0, 4.33, 1.37], [0.0, 4.33, 28.17], [2.11, 7.79, 0.0], [0.0, 9.49, 1.37], [0.0, 9.49, 28.17], [6.32, 7.79, 0.0], [4.21, 9.49, 1.37], [4.21, 9.49, 28.17], [-2.11, 8.62, 2.48], [-4.22, 5.16, 3.73], [-2.12, 6.87, 4.94], [-4.23, 8.58, 6.16], [-2.12, 5.13, 7.38], [-4.22, 6.84, 8.63], [-2.12, 8.55, 9.8], [-4.35, 10.28, 10.91], [-2.03, 6.67, 12.18], [-4.15, 7.1, 13.64], [-1.99, 10.35, 14.95], [-4.18, 8.68, 15.88], [-2.08, 6.92, 17.27], [-4.19, 10.35, 18.48], [-2.08, 8.63, 19.73], [-4.18, 6.92, 20.93], [-2.08, 5.19, 22.17], [-4.19, 8.63, 23.37], [-2.09, 6.9, 24.6], [-4.2, 5.19, 25.82], [-2.1, 8.63, 27.07], [2.1, 3.45, 2.48], [-0.01, 0.01, 3.73], [2.1, 1.71, 4.95], [-0.02, 3.42, 6.18], [2.1, -0.04, 7.39], [-0.03, 1.67, 8.6], [2.09, 3.37, 9.84], [-0.04, 5.04, 11.07], [2.02, 1.65, 12.24], [-0.08, 3.42, 13.4], [2.07, 5.1, 14.76], [0.05, 3.46, 16.13], [2.18, 1.75, 17.23], [0.05, 5.18, 18.53], [2.15, 3.47, 19.71], [0.03, 1.75, 20.95], [2.13, 0.03, 22.16], [0.02, 3.47, 23.38], [2.12, 1.74, 24.6], [0.01, 0.03, 25.82], [2.11, 3.47, 27.07], [2.1, 8.61, 2.48], [-0.01, 5.16, 3.73], [2.1, 6.87, 4.95], [-0.01, 8.58, 6.18], [2.08, 5.12, 7.38], [-0.03, 6.84, 8.58], [2.1, 8.54, 9.85], [0.0, 10.22, 11.07], [2.06, 6.76, 12.28], [0.08, 8.55, 13.44], [2.13, 10.29, 14.74], [0.04, 8.64, 16.16], [2.17, 6.91, 17.3], [0.04, 10.35, 18.52], [2.14, 8.64, 19.72], [0.03, 6.91, 20.96], [2.13, 5.19, 22.17], [0.02, 8.63, 23.38], [2.12, 6.9, 24.6], [0.01, 5.19, 25.82], [2.11, 8.63, 27.07], [6.32, 8.61, 2.48], [4.21, 5.17, 3.73], [6.31, 6.87, 4.95], [4.2, 8.58, 6.18], [6.3, 5.14, 7.4], [4.21, 6.84, 8.62], [6.29, 8.57, 9.91], [4.19, 10.31, 11.0], [6.31, 7.06, 12.33], [4.07, 7.86, 13.63], [6.54, 10.34, 15.0], [4.27, 8.65, 16.1], [6.35, 6.9, 17.3], [4.24, 10.37, 18.48], [6.36, 8.63, 19.75], [4.24, 6.91, 20.95], [6.34, 5.19, 22.17], [4.23, 8.63, 23.37], [6.33, 6.9, 24.61], [4.22, 5.19, 25.82], [6.32, 8.63, 27.07], [-2.11, 6.05, 2.51], [-4.22, 7.74, 3.77], [-2.12, 9.46, 4.94], [-4.22, 6.0, 6.18], [-2.12, 7.73, 7.35], [-4.24, 9.42, 8.56], [-2.11, 5.97, 9.77], [-4.2, 7.72, 11.08], [-1.95, 7.76, 14.78], [-4.14, 6.04, 16.0], [-2.09, 9.46, 17.31], [-4.17, 7.77, 18.49], [-2.08, 6.05, 19.74], [-4.19, 9.49, 20.94], [-2.08, 7.77, 22.16], [-4.19, 6.04, 23.37], [-2.09, 9.49, 24.59], [-4.2, 7.76, 25.77], [-2.1, 6.06, 27.04], [2.1, 0.89, 2.51], [-0.01, 2.58, 3.78], [2.1, 4.29, 4.95], [-0.01, 0.83, 6.18], [2.09, 2.54, 7.39], [-0.03, 4.25, 8.6], [2.11, 0.79, 9.81], [-0.02, 2.49, 10.97], [2.05, 4.2, 12.26], [-0.05, 0.8, 13.38], [2.05, 2.51, 14.76], [0.05, 0.9, 16.18], [2.16, 4.3, 17.27], [0.04, 2.62, 18.56], [2.15, 0.9, 19.72], [0.03, 4.34, 20.96], [2.13, 2.61, 22.16], [0.02, 0.88, 23.37], [2.12, 4.33, 24.59], [0.01, 2.6, 25.77], [2.11, 0.9, 27.04], [2.1, 6.05, 2.51], [-0.0, 7.74, 3.78], [2.1, 9.45, 4.96], [-0.01, 5.99, 6.17], [2.09, 7.71, 7.39], [-0.01, 9.42, 8.6], [2.05, 5.97, 9.79], [-0.03, 7.67, 11.0], [2.18, 9.36, 12.31], [-0.0, 5.98, 13.42], [2.02, 7.7, 14.87], [0.06, 6.06, 16.22], [2.16, 9.49, 17.28], [0.04, 7.78, 18.57], [2.14, 6.05, 19.73], [0.03, 9.5, 20.96], [2.13, 7.77, 22.16], [0.02, 6.04, 23.38], [2.12, 9.49, 24.59], [0.01, 7.76, 25.77], [2.11, 6.06, 27.04], [6.32, 6.05, 2.51], [4.2, 7.74, 3.77], [6.31, 9.45, 4.95], [4.2, 6.0, 6.17], [6.3, 7.71, 7.39], [4.21, 9.41, 8.6], [6.3, 5.95, 9.86], [4.18, 7.66, 11.07], [5.27, 9.79, 13.09], [4.31, 5.48, 13.36], [6.43, 7.73, 14.88], [4.24, 6.08, 16.1], [6.35, 9.48, 17.34], [4.25, 7.78, 18.54], [6.34, 6.04, 19.74], [4.24, 9.5, 20.95], [6.34, 7.77, 22.17], [4.23, 6.04, 23.37], [6.33, 9.49, 24.6], [4.22, 7.76, 25.77], [6.32, 6.06, 27.04], [-2.36, 9.35, 12.47]]}, "notes_on_the_results": {"doubts": ["For Ti in place of Rh, with one Rh vacancy, at the boundary: in this narrow cell it can travel through its periodic image, by a closed row of displaced atoms or by leaving a part of itself behind, which is no lone defect's route. Such forms, and the hops whose proposed paths do so, were set aside. ", "For Ti in place of Rh, with one Rh vacancy, at the boundary: its route along [1-10] passes a form with an atom on another element's site, and such routes weren't sought systematically.", "For Ti in place of Rh, with one Rh vacancy, at the boundary: its route along [11-1] passes a form with an atom on another element's site, and such routes weren't sought systematically.", "For Ti in place of Rh, with one Rh vacancy, in the perfect crystal: the final single point at its lowest form is magnetic, which lowers it by 0.10 eV in r²SCAN, and it wasn't relaxed in that state.", "For Ti in place of Rh, with one Rh vacancy, in the perfect crystal: the final single point at its highest point in any direction is magnetic, which lowers it by 0.23 eV in r²SCAN and 0.07 eV in RPBE, and it wasn't relaxed in that state."]}, "run_times": ["search for forms and paths on the learned potential PET-MAD, 2 runs (191 atoms): 1,344 to 3,995 s each on 16 vCPUs (AMD EPYC).", "r²SCAN relaxations of forms, paths and saddles in the DFT code, 13 runs (191 atoms): 16 to 158 s each on one H100.", "force constants on the learned potential PET-MAD, from which DFT's optimiser starts, 10 runs (191 atoms): 75 to 443 s each on 8 vCPUs (AMD EPYC, Intel Xeon).", "search for forms and paths on the learned potential PET-MAD, 13 runs (127 to 191 atoms): 2 to 912 s each on 8 vCPUs (AMD EPYC, Intel Xeon).", "r²SCAN single point, with a search for lower electronic states, in the DFT code, 22 runs (127 to 432 atoms): 30 to 126 s each on one H100.", "PBEsol stresses of the perfect crystal, for its lattice, in the DFT code (2 atoms): 10 s on 16 vCPUs (AMD EPYC).", "PBEsol single point, with a search for lower electronic states, in the DFT code, 6 runs (127 to 191 atoms): 22 to 28 s each on one H100.", "RPBE stresses of the perfect crystal, for its lattice, in the DFT code (2 atoms): 8 s on 16 vCPUs (AMD EPYC).", "RPBE single point, with a search for lower electronic states, in the DFT code, 6 runs (127 to 191 atoms): 26 to 32 s each on one H100.", "r²SCAN single point, with a search for lower electronic states, in the DFT code, 2 runs (128 to 192 atoms): 207 to 923 s each on 16 vCPUs (AMD EPYC).", "PBEsol single point, with a search for lower electronic states, in the DFT code, 2 runs (128 to 192 atoms): 87 to 437 s each on 16 vCPUs (AMD EPYC).", "RPBE single point, with a search for lower electronic states, in the DFT code, 2 runs (128 to 192 atoms): 80 to 378 s each on 16 vCPUs (AMD EPYC).", "r²SCAN relaxations of forms, paths and saddles in the DFT code, 5 runs (127 atoms): 228 to 623 s each on 8 vCPUs (AMD EPYC 9755).", "r²SCAN relaxation (127 atoms): 409 s on 8 vCPUs (AMD EPYC 9755).", "r²SCAN relaxation (431 atoms): 34 s on one H100."]}